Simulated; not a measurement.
{"formula": "Sr6Cu2N", "space_group": "P2_1/c", "property": "plasma frequency and Fermi velocity", "method": {"name": "r²SCAN", "program": "The DFT code and BoltzTraP2 26.3.1", "known_error": "In our tests on 28 metals, its plasma frequencies missed the measured ones by 13% in the median and were mostly too high, most of all in the magnets Fe and FeSn, at 1.7 and 2.6 times the measured."}, "notes": ["BoltzTraP2 interpolated the bands from 708 irreducible k-points. The sums over the Fermi surface are at 300 K, without spin–orbit coupling. The plasma frequency is Drude's, unscreened. All electrons are taken to have one mean free path λ, which isn't calculated. Correlations that make electrons heavier are left out."], "values": {"plasma_frequency_eV": 2.1, "rms_fermi_velocity_1e5_m_per_s": 3.2, "resistivity_times_mean_free_path_1e-16_ohm_m2": 37.8, "lowest_plasma_frequency_eV": 1.96, "highest_plasma_frequency_eV": 2.19, "resistivity_times_mean_free_path_along_best_axis_1e-16_ohm_m2": 35.4, "resistivity_times_mean_free_path_along_worst_axis_1e-16_ohm_m2": 42.1}, "structure": {"cell": {"a": 7.268, "b": 7.983, "c": 12.63, "beta": 124.07}, "sites": [["Sr", "4e", 0.1098, 0.036, 0.2323], ["Sr", "4e", 0.2151, 0.7106, 0.0601], ["Sr", "4e", 0.3552, 0.1633, 0.0585], ["Cu", "4e", 0.2908, 0.1002, 0.753], ["N", "2a", 0, 0, 0]], "relaxed_in": "r²SCAN", "starting_structure": "a guess, made by putting other elements into a known structure and scaling its cell"}, "ground_state": {"method": "r²SCAN", "program": "dft", "energy_above_hull_meV_per_atom": 68, "magnetic_order": "none"}, "notes_on_the_results": {"notes": ["The plasma frequency is 2.19 eV at 8° from c, 2.15 along b and 1.96 at 8° from the normal to the bc plane, with a root mean square of 2.10. On their own k-mesh, these sums have 0.56 states per eV and atom at the Fermi level.", "The resistivity times λ is 35.4 × 10⁻¹⁶ Ω m² at 4° from c, 36.4 along b and 42.1 at 4° from the normal to the bc plane, with a harmonic mean of 37.8."]}, "run_times": {"this_property": ["r²SCAN single point with band energies, 7 runs (18 atoms, 72 k-points): from 12 s (bands at 44 k-points) to 87 s (bands at 320 k-points) on 16 vCPUs, summing to 5.5 min.", "BoltzTraP2, band interpolation and Boltzmann transport, 4 runs (18 atoms, 9 bands): from 3 s (108 irreducible k-points) to 6 s (708 irreducible k-points) on 4 vCPUs (AMD EPYC), summing to 17 s.", "Together these used 89 vCPU-minutes."]}}